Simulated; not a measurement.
{"property": "energy of slip along a plane", "host": "RuTi", "host_structure": "B2", "slip": "slip by [0 0 1] on (1 1 0)", "series": ["The slip by [0 0 1] on (1 1 0) in B2 crystals", "Slip in B2 RuTi"], "definition": "It's the generalised stacking-fault energy: the excess over the perfect crystal, for each unit of area, as the crystal above a plane slips on that below. Its highest value is the unstable fault energy, and isn't a dislocation's Peierls barrier. On the straight path the atoms and the cell relax only along the normal. Its second half mirrors its first. On the free path they also relax sideways, at right angles to the vector. No atom relaxes along the vector, and the plane keeps its smallest cell, so a lower route may exist.", "method": "r²SCAN, with plane waves and PAW, in a leaning periodic cell of 20 atoms with no vacuum, and one slip plane in its 22 Å. The learned potential PET-MAD mapped 121 shifts, up to 1.1 Å to either side of the straight path. Its lowest route gave the free path's starts. The plane waves faded out smoothly about a cutoff of 450 eV, with Gaussian smearing of 0.2 eV, and energies are taken to zero width. It was relaxed on 11×8×2 (generalised) k-points, and its energy is on 18×13×2 (generalised). The DFT code's search for lower electronic states ran on each final structure, and included magnetic ones. PBEsol, RPBE and LDA repeated the highest points as single points on r²SCAN's structures, at 360, 360 and 360 eV. The structures were scaled by 0.993 for PBEsol, 1.011 for RPBE and 0.985 for LDA, which brings the pure host to that functional's own volume. There is no spin–orbit coupling, and no vibration or temperature. Neighbours are listed out to 3.24 Å, or to 1.22 times the nearest one's distance if that is more.", "known_errors": "The energy of slip hasn't been checked against measurements. Cells half as long again moved six curves' tops by 0.3% on average. A search on a wider grid, with about four times the points, found no lower unbroken path for any of 20 curves drawn at random.", "geometry_r2SCAN": {"vector_in_the_printed_cells_ang": [-3.066, 0.0, 0.0], "its_length_ang": 3.066, "gap_between_the_atomic_planes_ang": 2.168}, "straight_path": {"highest_energy_mJ_per_m2": {"r2SCAN": 2234, "PBEsol": 2182, "RPBE": 1955, "LDA": 2183}, "agreement": "The methods agree on the sign. They span 279, or 13% of their mean size.", "its_share_of_the_vector": 0.5, "steepest_slope_r2SCAN_GPa": 23.96, "curve_r2SCAN": {"share_of_the_vector": [0.083, 0.167, 0.25, 0.333, 0.417, 0.5], "energy_mJ_per_m2": [156, 585, 1175, 1748, 2118, 2234], "restoring_stress_GPa": [11.88, 20.77, 23.78, 18.93, 9.17, 0.0], "expansion_along_the_normal_ang": [0.02, 0.07, 0.14, 0.21, 0.27, 0.29], "shortest_distance_across_the_plane_ang": ["Ru–Ti 2.53", "Ru–Ti 2.46", "Ru–Ti 2.44", "Ru–Ti 2.45", "Ru–Ti 2.47", "Ru–Ti 2.47"]}, "at_the_highest_point_r2SCAN": {"on_the_coarser_mesh_mJ_per_m2": 2232, "nearest_inequivalent_atoms": [{"element": "Ru", "height_ang": -1.49, "neighbours_ang": "1 Ti at 2.465, 2 Ti at 2.536, 4 Ti at 2.668, 2 Ru at 2.987, 2 Ru at 3.066", "bader_charge_e": -1.51}, {"element": "Ti", "height_ang": -1.23, "neighbours_ang": "1 Ru at 2.465, 4 Ru at 2.668, 2 Ru at 2.776, 2 Ti at 3.066, 2 Ti at 3.145", "bader_charge_e": 1.36}, {"element": "Ti", "height_ang": 0.97, "neighbours_ang": "1 Ru at 2.465, 4 Ru at 2.668, 2 Ru at 2.776, 2 Ti at 3.066, 2 Ti at 3.145", "bader_charge_e": 1.36}, {"element": "Ru", "height_ang": 1.23, "neighbours_ang": "1 Ti at 2.465, 2 Ti at 2.536, 4 Ti at 2.668, 2 Ru at 2.987, 2 Ru at 3.066", "bader_charge_e": -1.51}, {"element": "Ti", "height_ang": 3.25, "neighbours_ang": "2 Ru at 2.536, 4 Ru at 2.656, 2 Ru at 2.679, 4 Ti at 3.064, 2 Ti at 3.145", "bader_charge_e": 1.43}, {"element": "Ru", "height_ang": 3.29, "neighbours_ang": "2 Ti at 2.623, 4 Ti at 2.656, 2 Ti at 2.776, 2 Ru at 2.987, 4 Ru at 3.064", "bader_charge_e": -1.34}], "cell_ang": [[3.066, 0.0, 0.0], [0.0, 4.336, 0.0], [-1.533, 0.0, 21.966]], "atoms_ang": ["Ru 0.000 2.168 1.078", "Ti 1.533 0.000 1.080", "Ru 0.000 0.000 3.242", "Ti 1.533 2.168 3.251", "Ru 0.000 2.168 5.399", "Ti 1.533 0.000 5.432", "Ru 0.000 0.000 7.561", "Ti 1.533 2.168 7.596", "Ru 0.000 2.168 9.616", "Ti 1.533 0.000 9.875", "Ru 1.533 0.000 12.340", "Ti 0.000 2.168 12.081", "Ru 1.533 2.168 14.395", "Ti 0.000 0.000 14.360", "Ru 1.533 0.000 16.557", "Ti 0.000 2.168 16.523", "Ru 1.533 2.168 18.714", "Ti 0.000 0.000 18.704", "Ru 1.533 0.000 20.878", "Ti 0.000 2.168 20.875"]}}, "free_path": "It leapt 0.9 Å sideways between two points, past a ridge that wasn't calculated, so it gives no barrier.", "perfect_crystal_r2SCAN": {"space_group": "Pm-3m (221)", "unstrained_cell_to_which_the_indices_refer": {"a_ang": 3.066, "b_ang": 3.066, "c_ang": 3.066, "alpha": 90.0, "beta": 90.0, "gamma": 90.0}, "bulk_modulus_at_fixed_shape_and_sites_GPa": 229, "atoms": [{"element": "Ru", "neighbours_ang": "8 Ti at 2.655, 6 Ru at 3.066", "bader_charge_e": -1.44}, {"element": "Ti", "neighbours_ang": "8 Ru at 2.655, 6 Ti at 3.066", "bader_charge_e": 1.44}]}, "run_times": ["r²SCAN relaxation of the perfect crystal, in the DFT code (2 atoms): 17 s on 8 vCPUs (AMD EPYC).", "a search of paths of slip on the learned potential PET-MAD (12 atoms): 30 s on 16 vCPUs (AMD EPYC).", "r²SCAN single points of the perfect crystal, in the DFT code (20 atoms): 402 s on 8 vCPUs (Intel Xeon).", "r²SCAN relaxations and single points along a slip, in the DFT code, 4 runs (20 atoms): 757 to 7,537 s each on 16 vCPUs (Intel Xeon, Intel Xeon 6975P-C).", "PBEsol search for the perfect crystal's volume, in the DFT code (2 atoms): 9 s on 8 vCPUs (AMD EPYC 9755).", "PBEsol single points on r²SCAN's structures, in the DFT code (20 atoms): 473 s on 16 vCPUs (Intel Xeon Platinum 8259CL).", "RPBE search for the perfect crystal's volume, in the DFT code (2 atoms): 14 s on 8 vCPUs (AMD EPYC 9755).", "RPBE single points on r²SCAN's structures, in the DFT code (20 atoms): 248 s on 16 vCPUs (AMD EPYC 9755).", "LDA search for the perfect crystal's volume, in the DFT code (2 atoms): 10 s on 8 vCPUs (AMD EPYC 9755).", "LDA single points on r²SCAN's structures, in the DFT code (20 atoms): 260 s on 16 vCPUs (Intel Xeon 6975P-C)."]}